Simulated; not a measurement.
{"formula": "Fr4Pb3F10", "space_group": "I4/mmm", "property": "electric field gradients and quadrupole couplings", "method": {"name": "r²SCAN", "program": "dft", "known_error": "In our tests on 74 crystals, 83 quadrupole couplings of various elements lay typically 10% from the measured ones, and within 25% four times in five, though small ones can be far off."}, "notes": ["The gradients are for atoms at rest. Vzz is the tensor's principal value of largest size. A site's number counts its element's sites in the structure's order.", "Spin–orbit coupling is left out, which can move the gradients at and beside Pb. In our tests it moved some heavy elements' by next to nothing, and Bi's in Bi₂Se₃ by over half.", "The remaining notes are on the crystal's structure and ground state.", "Nearly all the compounds of Fr from which the hull is built are copies of like elements' compounds, so a missing competing phase is likelier than usual.", "Without spin–orbit coupling, the gap in r²SCAN of a halide of Tl or Pb is typically about 10% too narrow.", "With spin–orbit coupling a gap in r²SCAN is usually too narrow, so it needn't be nearer the real one than the gap without."], "structure": {"cell": {"a": 4.853, "c": 34.689}, "sites": [["Fr", "4e", 0, 0, 0.2956], ["Fr", "4e", 0, 0, 0.4306], ["Pb", "2a", 0, 0, 0], ["Pb", "4e", 0, 0, 0.1412], ["F", "4c", 0, 0.5, 0], ["F", "4e", 0, 0, 0.0699], ["F", "4e", 0, 0, 0.21], ["F", "8g", 0, 0.5, 0.1414]], "relaxed_in": "r²SCAN", "starting_structure": "a guess, made by putting other elements into another crystal's structure, with its cell estimated from like compounds, by learned potentials and a fit to DFT's volumes"}, "values": {"sites": {"Fr1": {"Vzz_1e21_V_per_m2": -11.6, "asymmetry": 0.0}, "Fr2": {"Vzz_1e21_V_per_m2": 1.78, "asymmetry": 0.0}, "Pb1": {"Vzz_1e21_V_per_m2": -1.7, "asymmetry": 0.0}, "Pb2": {"Vzz_1e21_V_per_m2": -4.08, "asymmetry": 0.0}, "F1": {"Vzz_1e21_V_per_m2": 3.97, "asymmetry": 0.03, "Vzz_axis": "at right angles to c (towards a neighbouring Pb)"}, "F2": {"Vzz_1e21_V_per_m2": 3.59, "asymmetry": 0.0, "Vzz_axis": "along c (towards a neighbouring Pb)"}, "F3": {"Vzz_1e21_V_per_m2": 2.17, "asymmetry": 0.0, "Vzz_axis": "along c (towards a neighbouring Pb)"}, "F4": {"Vzz_1e21_V_per_m2": 4.02, "asymmetry": 0.05, "Vzz_axis": "at right angles to c (towards a neighbouring Pb)"}}}, "ground_state": {"method": "r²SCAN", "program": "dft", "energy_above_hull_meV_per_atom": 1, "magnetic_order": "none"}, "notes_on_the_results": {"notes": ["By Löwdin's projections, F1's p orbital along the axis of Vzz holds 1.82 electrons, and the two across it 1.94 each on average; F2's p orbital along the axis of Vzz holds 1.82 electrons, and the two across it 1.94 each on average; F4's p orbital along the axis of Vzz holds 1.82 electrons, and the two across it 1.94 each on average. These counts move charge from anions to cations, so they compare only between sites with like neighbours, and to about 0.03 electron. In our tests an imbalance of under 0.2 electron followed the gradient poorly.", "We haven't compared a gradient at Fr1, Fr2, Pb1 and Pb2 with measurement, so the known error doesn't cover it."]}, "run_times": {"this_property": ["r²SCAN single point with electric field gradients (17 atoms, 128 k-points): 28 s on 4 vCPUs (Intel Xeon).", "r²SCAN single point (17 atoms, 128 k-points): 43 s on 4 vCPUs (Intel Xeon).", "Together these used 4.7 vCPU-minutes."]}}